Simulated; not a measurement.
{"formula": "KSr2IO6", "space_group": "P2_1/c", "property": "band gap", "method": {"name": "HSE06, without phonons or spin–orbit coupling, but for the values that name the coupling", "program": "dft", "known_error": "In our tests on crystals other than halides to which it gave 4 to 6 eV, HSE06 missed 14 measured band gaps by 0.4 eV on average, nearly always too narrow, and 28 edges of absorption by as much, either way."}, "notes": ["The change that spin–orbit coupling makes to the gap is from HSE06 made self-consistent with it.", "Coordinates of k are in the reciprocal axes of the conventional cell."], "caution": "The crystal's structure or ground state is in some doubt; see the notes after the results.", "structure": {"cell": {"a": 5.86, "b": 6.222, "c": 10.137, "beta": 124.03}, "sites": [["K", "2a", 0, 0, 0], ["Sr", "4e", 0.2243, 0.0523, 0.7418], ["I", "2d", 0.5, 0, 0.5], ["O", "4e", 0.1979, 0.1632, 0.4615], ["O", "4e", 0.2688, 0.7454, 0.9171], ["O", "4e", 0.4103, 0.0709, 0.2954]], "relaxed_in": "r²SCAN", "starting_structure": "a guess, made by putting other elements into another crystal's structure, and relaxing or resizing it with learned potentials"}, "values": {"band_gap_eV": 4.68, "gap_type": "indirect", "valence_top_at": "zone-boundary point k = (0.5, 0, 0)", "conduction_bottom_at": "Γ", "least_direct_gap_eV": 4.89, "least_direct_gap_at": "Γ", "band_gap_with_spin_orbit_eV": 4.69, "least_direct_gap_with_spin_orbit_eV": 4.9}, "ground_state": {"method": "r²SCAN", "program": "dft", "energy_above_hull_meV_per_atom": 0, "band_gap_eV": 3.52, "band_gap_with_spin_orbit_eV": 3.53, "magnetic_order": "none"}, "notes_on_the_results": {"notes": ["The remaining notes are on the crystal's structure and ground state.", "Learned potentials relaxed some other structures of this formula and put them higher, and DFT didn't calculate them, so one may still be lower."]}, "run_times": {"this_property": ["HSE06 single point with band energies, 2 runs (20 atoms): 23 s (12 k-points, bands at 1 k-point) and 33 s (24 k-points, bands at 4 k-points) on 16 vCPUs (Intel Xeon).", "HSE06+SOC single point with band energies (20 atoms, 12 k-points, bands at 1 k-point): 73 s on 16 vCPUs (AMD EPYC).", "Together these used 34 vCPU-minutes."]}}